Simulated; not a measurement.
{"material": "amorphous As₂₁S₇₉", "family": "chalcogenide glasses", "design": {"Ge": 0, "As": 21, "Sb": 0, "Si": 0, "Ga": 0, "chalcogens": {"S": 100}}, "nominal_atomic_percent": {"As": 21, "S": 79.0}, "method": "One small cell of this glass, which a learned potential quenched from the melt. r²SCAN-D3 in the DFT code relaxed the atoms without spin, in a cell whose volume the potential had set, and HSE06 was run on the result. A gap lies between a cell's highest filled and lowest empty levels at Γ. The gap without tail states leaves about four orbitals per hundred atoms out of each band. The formation energy is from the elements' crystals, with no correction. The quench is many orders of magnitude faster than any real melt's, and the glass has no hydrogen or pores, so a deposited film may be denser or lighter. This composition may crystallise or unmix when it is really melted. In tests r²SCAN-D3 lowered the potential's resting cells by 20 to 75 meV/atom, so the potential's structures are approximate.", "check_against_measurements": "None of these values has been checked against measurements.", "atoms_in_the_cell": {"As": 16, "S": 61}, "shows_crystalline_order": false, "formation_energy_ev_per_atom": 0.024, "r2scan_gap_ev": 1.592, "r2scan_gap_without_tail_states_ev": 2.204, "hse06_gap_ev": 2.268, "hse06_gap_without_tail_states_ev": 2.912, "relaxation": {"converged": true, "steps": 39, "energy_change_ev": -3.729, "largest_force_left_ev_per_angstrom": 0.052}, "structure_from_the_learned_potential": {"cubic_cell_side_angstrom": 12.839, "positions_angstrom": {"As": [[9.473, 4.354, 9.17], [12.661, 12.762, 9.733], [2.442, 4.909, 6.736], [0.353, 11.29, 3.077], [12.596, 8.12, 0.553], [9.207, 9.573, 0.045], [12.016, 1.794, 2.85], [12.108, 9.398, 9.789], [6.399, 1.982, 2.568], [8.787, 12.547, 3.744], [5.501, 8.546, 11.095], [1.612, 8.016, 8.282], [10.524, 4.307, 12.062], [5.723, 4.644, 9.435], [8.723, 12.584, 6.901], [5.373, 0.263, 6.903]], "S": [[5.506, 11.956, 11.592], [4.314, 2.799, 3.081], [8.864, 6.958, 5.858], [4.498, 3.969, 6.293], [0.739, 7.731, 10.386], [1.695, 8.389, 1.754], [5.764, 5.24, 7.227], [7.483, 8.452, 1.071], [0.006, 5.112, 2.197], [9.927, 11.095, 8.836], [3.783, 4.035, 12.422], [8.073, 1.272, 5.208], [11.443, 3.355, 8.391], [12.817, 6.639, 7.221], [9.384, 3.862, 2.367], [11.175, 8.013, 2.338], [10.203, 5.979, 10.571], [6.82, 11.377, 3.498], [0.446, 9.907, 7.915], [3.565, 12.27, 8.117], [10.275, 9.854, 2.045], [0.48, 7.127, 5.304], [10.138, 2.145, 1.564], [9.11, 2.943, 10.902], [6.812, 11.401, 7.183], [8.447, 11.729, 0.273], [5.845, 3.996, 12.658], [6.742, 7.2, 12.498], [6.197, 2.046, 0.26], [10.382, 12.708, 9.962], [7.726, 8.116, 4.576], [7.365, 9.201, 9.994], [3.994, 9.076, 7.473], [1.859, 1.728, 6.716], [0.64, 3.184, 1.754], [0.093, 4.28, 9.453], [1.928, 10.429, 1.642], [7.512, 12.049, 11.293], [1.901, 12.548, 4.215], [1.332, 3.354, 5.524], [0.134, 5.887, 0.262], [4.432, 4.8, 2.931], [4.764, 2.558, 9.334], [4.168, 10.463, 8.884], [5.139, 10.251, 12.615], [6.408, 5.382, 3.301], [9.714, 11.277, 5.356], [5.466, 12.736, 2.757], [1.296, 2.829, 10.26], [0.059, 1.567, 11.306], [3.457, 5.88, 11.687], [9.105, 8.069, 7.545], [9.094, 5.165, 0.79], [0.162, 11.015, 11.132], [6.378, 1.519, 8.559], [2.416, 6.471, 5.064], [5.942, 7.149, 4.355], [3.737, 5.775, 9.643], [12.52, 0.005, 1.581], [7.32, 7.62, 8.634], [0.737, 0.243, 5.839]]}}, "structure_relaxed_by_dft": {"cubic_cell_side_angstrom": 12.839, "positions_angstrom": {"As": [[8.849, 4.082, 9.419], [12.284, 0.394, 9.598], [2.86, 4.483, 6.414], [1.016, 11.817, 2.801], [12.64, 8.636, 0.716], [9.198, 10.283, 0.451], [12.733, 2.176, 2.586], [11.723, 9.857, 9.908], [6.053, 1.662, 2.305], [8.296, 12.732, 3.798], [6.432, 7.611, 11.347], [1.186, 8.149, 8.323], [10.331, 4.292, 12.153], [5.486, 4.63, 9.345], [8.337, 0.073, 6.927], [4.97, 0.201, 7.17]], "S": [[5.237, 11.01, 11.602], [4.456, 3.137, 3.011], [9.43, 6.713, 6.066], [5.0, 3.929, 5.902], [1.201, 7.887, 10.385], [1.812, 8.659, 1.793], [5.763, 5.339, 7.152], [7.655, 9.029, 1.531], [12.573, 5.565, 2.272], [10.108, 11.253, 8.879], [3.568, 3.913, 12.427], [7.559, 1.475, 5.289], [10.846, 3.962, 8.249], [0.379, 6.389, 7.054], [9.446, 2.481, 1.823], [11.227, 8.898, 2.508], [9.276, 5.827, 10.796], [6.44, 11.398, 3.779], [12.631, 9.801, 7.814], [3.245, 11.843, 8.214], [10.598, 10.825, 2.18], [0.854, 6.913, 5.178], [11.172, 1.768, 0.949], [9.085, 2.659, 11.172], [6.566, 11.495, 7.343], [8.066, 12.24, 0.357], [5.632, 3.313, 12.208], [7.83, 7.379, 0.358], [5.484, 1.452, 0.083], [10.073, 0.072, 10.078], [8.473, 7.838, 4.558], [7.383, 9.057, 9.85], [3.198, 8.657, 7.331], [1.411, 1.471, 6.707], [1.085, 4.072, 1.965], [12.212, 4.732, 9.597], [2.341, 10.591, 1.384], [7.169, 11.626, 11.425], [2.217, 11.716, 4.735], [1.561, 3.011, 5.26], [12.304, 6.424, 0.381], [5.5, 4.815, 2.31], [4.231, 2.782, 9.057], [3.898, 9.972, 8.719], [5.024, 9.105, 12.356], [7.02, 5.317, 3.516], [9.375, 11.575, 5.4], [5.106, 12.476, 2.589], [0.868, 3.365, 9.833], [0.227, 1.898, 11.126], [3.633, 5.815, 11.841], [9.425, 7.786, 7.766], [9.239, 4.488, 1.326], [0.107, 11.459, 10.877], [5.693, 1.319, 9.028], [2.767, 6.091, 4.806], [6.578, 7.145, 4.56], [3.63, 5.869, 9.74], [1.607, 0.929, 1.793], [7.337, 7.79, 8.259], [0.683, 12.697, 5.771]]}}, "run_times": ["a learned potential's quench at 0.5 K/ps in LAMMPS, 4 melts to a run, 4 runs (400 atoms): 3,907 to 7,066 s each on 4 vCPUs (AMD EPYC, Intel Xeon).", "a learned potential's quench of 6 small cells in LAMMPS (78 atoms): 296 s on 4 vCPUs (Intel Xeon).", "r²SCAN-D3 relaxation, 6 runs (77 to 83 atoms): 158 to 377 s each on 16 vCPUs (AMD EPYC, Intel Xeon).", "r²SCAN-D3 single point, 6 runs (77 to 83 atoms): 6 to 18 s each on 16 vCPUs (AMD EPYC, Intel Xeon).", "HSE06 single point, 6 runs (77 to 83 atoms): 15 to 34 s each on 16 vCPUs (AMD EPYC, Intel Xeon)."]}